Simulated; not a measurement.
{"subject": "A substitution in water: the B–O bond of B(OH)₂–OPO(OH)₂, attacked in water by H₃PO₄, with 3 further water molecules", "context": "The cluster is a free molecule that stands for one site of borophosphosilicate glass, with no lattice to hold it. The etchant is met in hot phosphoric acid. Clusters and etchants are crossed systematically, so this needn't be a workable etch, and one step's rate isn't a film's etch rate.", "cluster_smiles": "O=P(O)(O)[O:2][B:1](O)O", "etchant_smiles": "[OH:3]P(O)(O)=O", "numbered_atoms": "1 is the centre, 2 leaves it, and 3 or an atom like it attacks. Protons on N, O, S and halogens are free to move, so the names are of the starting forms.", "total_charge": 0, "method": {"search": "A learned potential (OrbMol-v2), with a correction for the solvent that we fitted to DFT, searched at random for the complexes, intermediates and saddles, with protons passing directly or by way of the other molecules. It kept only paths on which the named etchant breaks the named bond, though a water may bind the centre too, and which leave the cluster's other bonds whole. So an attack by another of the molecules, on another bond or on a capping group may be faster. Most of that search ran on a quicker network that we taught to copy the potential, which then refined the lowest. All structures are closed shells, so no path by way of radicals, or of the solid's own electrons and holes, was searched.", "structures_and_vibrations": "B3LYP-D4 in PySCF, in a C-PCM continuum of water with SMD's radii (but at least 2 Å for metals), then converged the lowest candidates, followed each saddle downhill to both its ends by relaxations in short steps, and gave the vibrations, by differences of its forces. Its basis is def2-SVP on H to F, and def2-TZVP on heavier atoms without the main groups' f functions, with diffuse functions on N, chalcogens and halogens. Every structure, vibration and energy here is from DFT or beyond. ", "energies": "Final energies are single points by PySCF, in the def2-TZVPD basis with density fitting, in SMD's continuum of water at 25 °C, with SMD18's radii for Br and I and at least 2 Å for each metal. Elements past Kr have def2's scalar-relativistic core potentials, and there is no other relativity, no spin–orbit coupling and no counterpoise correction. The second continuum is C-PCM, with 1.2 times the van der Waals radii (1.32 Å for H, and at least 2.4 Å for metals) and no surface tensions. The values in a vacuum are on the same structures. There most ions with two or more negative charges don't bind their last electrons, which only the basis holds in.", "charges_and_bond_orders": "Charges, Wiberg's bond orders (both in intrinsic atomic orbitals) and frontier levels are ωB97M-V's in SMD. Atoms are numbered by their lines in that point's own structure, and angles are in degrees.", "free_energies": "A free energy adds to each method's energy the zero-point and thermal terms of a rigid rotor and harmonic oscillator, with Grimme's free-rotor entropy for soft modes, at 1 mol/L. Each state is the lowest arrangement that was found for it, with no symmetry number or entropy of conformers, so values are for one bond. Changes of conformer and of hydrogen bonds, the moves of protons away from an intermediate's centre or within the reactants' and products' complexes, and a metal's uptake of water are all taken to be fast.", "barriers_and_rates": "The barrier is the largest rise in free energy along the path, from the separate reactants, their complex, or any intermediate that is reached before that rise's top. B3LYP-D4, with estimated thermal terms, judges which minima off the path are so reached. But where such a minimum seemed deep enough to raise the barrier, and its way in lay within about 30 kJ/mol of that top, ωB97M-V at 25 °C settles it for all methods. Every method's barrier is along the path that is lowest by ωB97M-V, which needn't be its own lowest. Rates are Eyring's, with no tunnelling or recrossing. The continuum is that of pure water at 25 °C at every temperature, which is a rough stand-in for a hot or concentrated bath, and its own entropy is counted in the energy. Bringing molecules together costs a gas's entropy here, so a barrier from the separate reactants probably grows too fast with temperature, by roughly 15 kJ/mol in 100 K, and these rates give no reliable activation energy."}, "known_errors": "These calculations missed their check against measurements, in every method. On 31 measured rates of molecules in water, ωB97M-V's barriers are 13 kJ/mol (17%) off on average, which is over a hundredfold in rate. It orders 49 of 53 clearly different pairs of molecules' rates rightly, but its differences are about as far off as the measured ones are large. Against 19 etch rates of Si, Ge and their compounds, each taken as one site's barrier, it's 27 kJ/mol (30%) off, and orders only 16 of 21 clear pairs rightly, so it doesn't predict selectivities. Its 22 activation energies are 30 kJ/mol (51%) too low on average. No molecule tested an oxidation, fluoride's attack on Si, or any bond of Si or Ge but Si–O, and nothing tested HfO₂, ZrO₂, a low-k film or any III–V compound but AlN. For four reactions of fluoroborates, ωB97M-V's barriers are 16 kJ/mol (17%) off on average. In our own tests, three new searches in place of the one, with an earlier and less thorough way of following them up, moved 102 barriers by 4 kJ/mol (6%) on average, 13 of them by over 10, and by at most 26. Converging and vibrating the structures again in a triple-zeta basis on every atom moved 21 smaller cases' barriers by 1.2 kJ/mol (1.4%) on average, and by at most 4. The forces leave out the grid's response. Adding it, on a finer grid, moved 34 structures' free energies by 0.3 kJ/mol on average (0.4% of a typical barrier), and by at most 3.", "separate_reactants": {"about": "The zero of every level is the cluster alone at 1 mol/L, and the etchant together with its waters at 1 mol/L, each in the continuum.", "cluster": {"centre": "B6", "centre's_charge": 1.01, "centre's_neighbours": [{"atoms": "B6–O5", "group": "O(P), which leaves", "length_ang": 1.401, "bond_order": 0.86, "charge": -0.83, "hydrogen_bonds_accepted": 0}, {"atoms": "B6–O7", "group": "OH", "length_ang": 1.354, "bond_order": 1.05, "charge": -0.73, "hydrogen_bonds_accepted": 0, "angle_from_the_leaving_atom": 119}, {"atoms": "B6–O8", "group": "OH", "length_ang": 1.359, "bond_order": 1.02, "charge": -0.74, "hydrogen_bonds_accepted": 0, "angle_from_the_leaving_atom": 118}], "highest_filled_eV": -11.485, "lowest_empty_eV": 0.544}, "etchant_with_its_waters": {"molecules": "H₃PO₄ + 3 H₂O", "highest_filled_eV": -11.023, "imaginary_modes_counted_as_real_per_cm": ["14i"]}}, "mechanism": "associative: the centre takes a new group, and the bond breaks afterwards", "lowest_path_found": [{"point": "the reactants' complex", "molecules": "BH₃PO₆⁻ + H₃PO₄ + H₃O⁺ + 2 H₂O", "free_energy_at_25_C_kJ_per_mol": {"ωB97M-V": 3.9, "PBE0-D3(BJ)": -11.9, "r²SCAN-D4": -13.6, "LC-ωPBE-D3(BJ)": -0.7, "ωB97M-V in C-PCM": 6.5}, "energy_without_thermal_terms_by_ωB97M-V_kJ_per_mol": -63.1, "centre": "B6", "centre's_charge": 0.98, "centre's_neighbours": [{"atoms": "B6–O5", "group": "O(P), which leaves", "length_ang": 1.392, "bond_order": 0.89, "charge": -0.84, "hydrogen_bonds_accepted": 0}, {"atoms": "B6–O7", "group": "OH", "length_ang": 1.369, "bond_order": 1.01, "charge": -0.74, "hydrogen_bonds_accepted": 0, "angle_from_the_leaving_atom": 114}, {"atoms": "B6–O8", "group": "OH", "length_ang": 1.353, "bond_order": 1.06, "charge": -0.76, "hydrogen_bonds_accepted": 0, "angle_from_the_leaving_atom": 126}]}, {"point": "saddle 1", "what": "Between the two ends of its descents, B6–O13 forms, H22 moves from O16 to O7 and H28 moves from O11 to O16.", "unstable_mode_per_cm": "202i", "that_mode_mostly_changes": ["B6–O13"], "free_energy_at_25_C_kJ_per_mol": {"ωB97M-V": 17.0, "PBE0-D3(BJ)": 9.9, "r²SCAN-D4": 5.7, "LC-ωPBE-D3(BJ)": 15.8, "ωB97M-V in C-PCM": 11.1}, "energy_without_thermal_terms_by_ωB97M-V_kJ_per_mol": -49.0, "centre": "B6", "centre's_charge": 0.92, "centre's_neighbours": [{"atoms": "B6–O5", "group": "O(P), which leaves", "length_ang": 1.416, "bond_order": 0.84, "charge": -0.83, "hydrogen_bonds_accepted": 0}, {"atoms": "B6–O7", "group": "OH", "length_ang": 1.393, "bond_order": 0.93, "charge": -0.72, "hydrogen_bonds_accepted": 1, "angle_from_the_leaving_atom": 112}, {"atoms": "B6–O8", "group": "OH", "length_ang": 1.39, "bond_order": 0.94, "charge": -0.73, "hydrogen_bonds_accepted": 1, "angle_from_the_leaving_atom": 117}, {"atoms": "B6–O13", "group": "O(P)", "length_ang": 1.991, "bond_order": 0.3, "charge": -0.96, "hydrogen_bonds_accepted": 0, "angle_from_the_leaving_atom": 102}], "other_changing_bonds": [{"atoms": "O11–H28", "length_ang": 1.043, "bond_order": 0.62}, {"atoms": "O16–H28", "length_ang": 1.486, "bond_order": 0.21}]}, {"point": "intermediate 1", "what": "an adduct", "molecules": "BH₇P₂O₁₀ + 3 H₂O", "free_energy_at_25_C_kJ_per_mol": {"ωB97M-V": -8.4, "PBE0-D3(BJ)": -19.0, "r²SCAN-D4": -21.5, "LC-ωPBE-D3(BJ)": -15.8, "ωB97M-V in C-PCM": -14.3}, "energy_without_thermal_terms_by_ωB97M-V_kJ_per_mol": -78.6, "centre": "B6", "centre's_charge": 0.91, "centre's_neighbours": [{"atoms": "B6–O5", "group": "O(P), which leaves", "length_ang": 1.475, "bond_order": 0.74, "charge": -0.85, "hydrogen_bonds_accepted": 0}, {"atoms": "B6–O7", "group": "OH₂", "length_ang": 1.542, "bond_order": 0.61, "charge": -0.6, "hydrogen_bonds_accepted": 0, "angle_from_the_leaving_atom": 104}, {"atoms": "B6–O8", "group": "OH", "length_ang": 1.421, "bond_order": 0.88, "charge": -0.74, "hydrogen_bonds_accepted": 1, "angle_from_the_leaving_atom": 112}, {"atoms": "B6–O13", "group": "O(P)", "length_ang": 1.462, "bond_order": 0.76, "charge": -0.86, "hydrogen_bonds_accepted": 0, "angle_from_the_leaving_atom": 113}]}, {"point": "saddle 2", "what": "Between the two ends of its descents, H29 moves from O7 to O16.", "unstable_mode_per_cm": "495i", "that_mode_mostly_changes": ["O7–H29", "O16–H29"], "free_energy_at_25_C_kJ_per_mol": {"ωB97M-V": -3.2, "PBE0-D3(BJ)": -20.9, "r²SCAN-D4": -26.8, "LC-ωPBE-D3(BJ)": -15.6, "ωB97M-V in C-PCM": -7.6}, "energy_without_thermal_terms_by_ωB97M-V_kJ_per_mol": -62.1, "centre": "B6", "centre's_charge": 0.9, "centre's_neighbours": [{"atoms": "B6–O5", "group": "O(P), which leaves", "length_ang": 1.5, "bond_order": 0.7, "charge": -0.85, "hydrogen_bonds_accepted": 0}, {"atoms": "B6–O7", "group": "OH", "length_ang": 1.494, "bond_order": 0.7, "charge": -0.67, "hydrogen_bonds_accepted": 1, "angle_from_the_leaving_atom": 106}, {"atoms": "B6–O8", "group": "OH", "length_ang": 1.433, "bond_order": 0.85, "charge": -0.75, "hydrogen_bonds_accepted": 1, "angle_from_the_leaving_atom": 109}, {"atoms": "B6–O13", "group": "O(P)", "length_ang": 1.471, "bond_order": 0.76, "charge": -0.86, "hydrogen_bonds_accepted": 0, "angle_from_the_leaving_atom": 111}], "other_changing_bonds": [{"atoms": "O7–H29", "length_ang": 1.246, "bond_order": 0.38}, {"atoms": "O16–H29", "length_ang": 1.175, "bond_order": 0.45}]}, {"point": "intermediate 2", "what": "an adduct", "molecules": "BH₇P₂O₁₀ + 3 H₂O", "free_energy_at_25_C_kJ_per_mol": {"ωB97M-V": -6.3, "PBE0-D3(BJ)": -17.9, "r²SCAN-D4": -21.4, "LC-ωPBE-D3(BJ)": -14.2, "ωB97M-V in C-PCM": -16.1}, "energy_without_thermal_terms_by_ωB97M-V_kJ_per_mol": -71.4, "centre": "B6", "centre's_charge": 0.89, "centre's_neighbours": [{"atoms": "B6–O5", "group": "O(P), which leaves", "length_ang": 1.517, "bond_order": 0.67, "charge": -0.86, "hydrogen_bonds_accepted": 0}, {"atoms": "B6–O7", "group": "OH", "length_ang": 1.443, "bond_order": 0.82, "charge": -0.76, "hydrogen_bonds_accepted": 1, "angle_from_the_leaving_atom": 109}, {"atoms": "B6–O8", "group": "OH", "length_ang": 1.443, "bond_order": 0.83, "charge": -0.75, "hydrogen_bonds_accepted": 1, "angle_from_the_leaving_atom": 108}, {"atoms": "B6–O13", "group": "O(P)", "length_ang": 1.504, "bond_order": 0.7, "charge": -0.86, "hydrogen_bonds_accepted": 0, "angle_from_the_leaving_atom": 109}]}, {"point": "saddle 3", "what": "Between the two ends of its descents, B6–O5 breaks and H22 moves from O11 to O16.", "unstable_mode_per_cm": "202i", "that_mode_mostly_changes": ["O5–B6"], "free_energy_at_25_C_kJ_per_mol": {"ωB97M-V": 11.3, "PBE0-D3(BJ)": 5.8, "r²SCAN-D4": -0.2, "LC-ωPBE-D3(BJ)": 10.2, "ωB97M-V in C-PCM": 11.2}, "energy_without_thermal_terms_by_ωB97M-V_kJ_per_mol": -58.2, "centre": "B6", "centre's_charge": 0.92, "centre's_neighbours": [{"atoms": "B6–O5", "group": "O(P), which leaves", "length_ang": 1.995, "bond_order": 0.29, "charge": -0.95, "hydrogen_bonds_accepted": 1}, {"atoms": "B6–O7", "group": "OH", "length_ang": 1.378, "bond_order": 0.97, "charge": -0.75, "hydrogen_bonds_accepted": 0, "angle_from_the_leaving_atom": 99}, {"atoms": "B6–O8", "group": "OH", "length_ang": 1.391, "bond_order": 0.93, "charge": -0.72, "hydrogen_bonds_accepted": 1, "angle_from_the_leaving_atom": 103}, {"atoms": "B6–O13", "group": "O(P)", "length_ang": 1.433, "bond_order": 0.81, "charge": -0.84, "hydrogen_bonds_accepted": 0, "angle_from_the_leaving_atom": 99}], "other_changing_bonds": [{"atoms": "O11–H22", "length_ang": 1.042, "bond_order": 0.62}, {"atoms": "O16–H22", "length_ang": 1.493, "bond_order": 0.2}], "other_imaginary_modes_counted_as_real_per_cm": ["14i"]}, {"point": "the products' complex", "molecules": "BH₃PO₆⁻ + H₃PO₄ + H₃O⁺ + 2 H₂O", "free_energy_at_25_C_kJ_per_mol": {"ωB97M-V": 0.8, "PBE0-D3(BJ)": -10.2, "r²SCAN-D4": -14.2, "LC-ωPBE-D3(BJ)": -1.6, "ωB97M-V in C-PCM": 3.7}, "energy_without_thermal_terms_by_ωB97M-V_kJ_per_mol": -69.2, "centre": "B6", "centre's_charge": 0.96, "centre's_neighbours": [{"atoms": "B6–O5", "group": "O(P), which leaves", "length_ang": 2.89, "bond_order": 0.04, "charge": -1.0, "hydrogen_bonds_accepted": 1}, {"atoms": "B6–O7", "group": "OH", "length_ang": 1.371, "bond_order": 0.99, "charge": -0.71, "hydrogen_bonds_accepted": 1}, {"atoms": "B6–O8", "group": "OH", "length_ang": 1.36, "bond_order": 1.03, "charge": -0.75, "hydrogen_bonds_accepted": 0}, {"atoms": "B6–O13", "group": "O(P)", "length_ang": 1.39, "bond_order": 0.91, "charge": -0.83, "hydrogen_bonds_accepted": 0}]}], "barrier": {"at_25_C_kJ_per_mol": {"ωB97M-V": 19.7, "PBE0-D3(BJ)": 24.7, "r²SCAN-D4": 21.3, "LC-ωPBE-D3(BJ)": 26.0, "ωB97M-V in C-PCM": 27.3}, "range_over_the_methods_kJ_per_mol": 7.6, "that_range_as_percent_of_ωB97M-V's_barrier": 39, "by_ωB97M-V_it_runs": "from intermediate 1 to saddle 3", "its_parts_by_ωB97M-V_kJ_per_mol": {"energy_in_a_vacuum": 1.0, "the_continuum": 19.4, "zero_point_energy": -0.6, "thermal_enthalpy": -0.3, "minus_T_times_entropy": 0.2}, "the_same_rise_by_the_structures'_B3LYP-D4_kJ_per_mol": 25.8}, "rates": [{"celsius": 25, "barrier_by_ωB97M-V_kJ_per_mol": 19.7, "log10_of_the_rate_per_second_with_1_mol_per_L_of_etchant": {"ωB97M-V": 9.3, "PBE0-D3(BJ)": 8.5, "r²SCAN-D4": 9.1, "LC-ωPBE-D3(BJ)": 8.2, "ωB97M-V in C-PCM": 8.0}}, {"celsius": 80, "barrier_by_ωB97M-V_kJ_per_mol": 29.0, "log10_of_the_rate_per_second_with_1_mol_per_L_of_etchant": {"ωB97M-V": 8.6, "PBE0-D3(BJ)": 9.2, "r²SCAN-D4": 9.7, "LC-ωPBE-D3(BJ)": 8.8, "ωB97M-V in C-PCM": 8.8}}, {"celsius": 160, "barrier_by_ωB97M-V_kJ_per_mol": 46.4, "log10_of_the_rate_per_second_with_1_mol_per_L_of_etchant": {"ωB97M-V": 7.4, "PBE0-D3(BJ)": 8.2, "r²SCAN-D4": 8.7, "LC-ωPBE-D3(BJ)": 7.5, "ωB97M-V in C-PCM": 8.0}}], "other_saddles_or_held_points": {"about": "These are the structures' own B3LYP-D4 energies, with no thermal terms, above the reactants' complex. None is on the paths above.", "list": [{"between": ["the products' complex", "intermediate 1"], "is_a_saddle": true, "energy_kJ_per_mol": 37.2, "changing_bonds_ang": ["O–H 1.04", "O–B 2.02", "O–H 1.48"]}]}, "starts_in_the_search": 9776, "series": ["B(OH)₂ bound to a bridge, in which what changes is the group that leaves", "B(OH)₂–OPO(OH)₂ with each etchant"], "structures_ang": {"the separate cluster": ["O 0.282 2.328 1.498", "P 0.463 0.991 0.920", "O 1.900 0.675 0.337", "O 0.117 -0.129 1.980", "O -0.437 0.741 -0.352", "B -0.786 -0.446 -1.008", "O -1.517 -0.388 -2.146", "O -0.376 -1.618 -0.454", "H 2.638 0.786 0.964", "H 0.111 -1.039 1.623", "H -1.740 0.513 -2.430", "H -0.654 -2.414 -0.933"], "the reactants' complex": ["O -0.548 1.635 0.648", "P -1.476 1.666 -0.538", "O -2.337 0.467 -0.802", "O -2.379 2.962 -0.325", "O -0.643 2.035 -1.844", "B 0.021 1.380 -2.877", "O 0.174 2.140 -4.005", "O 0.504 0.117 -2.830", "O -0.220 -3.846 -0.633", "P -0.351 -2.343 -0.163", "O -0.439 -2.405 1.389", "O 0.768 -1.468 -0.651", "O -1.729 -1.969 -0.778", "O 1.743 0.571 0.532", "O 2.172 0.082 3.075", "O -0.603 -0.241 2.670", "H -1.956 -0.956 -0.790", "H -3.092 3.072 -0.978", "H 0.671 1.685 -4.702", "H 0.482 -0.391 -1.984", "H 0.594 -4.301 -0.354", "H -0.506 -1.497 1.910", "H 1.455 -0.311 0.103", "H 2.681 -0.717 3.292", "H 1.994 0.377 1.490", "H 0.853 1.096 0.565", "H 2.579 0.797 3.590", "H -0.721 0.462 1.987", "H 0.309 -0.099 3.002"], "saddle 1": ["O -0.957 0.517 1.971", "P 0.507 0.737 1.760", "O 1.429 -0.312 2.446", "O 1.040 2.078 2.347", "O 0.884 0.668 0.233", "B 0.388 1.199 -0.983", "O 1.213 0.878 -2.058", "O -0.319 2.393 -0.914", "O -2.587 -2.010 -1.730", "P -1.511 -1.344 -0.786", "O -0.306 -2.333 -0.632", "O -2.179 -1.268 0.621", "O -1.132 -0.028 -1.370", "O 0.876 -2.745 1.872", "O 0.054 4.138 1.185", "O 1.668 -1.832 -2.127", "H 0.230 -3.125 2.488", "H 0.632 2.934 1.952", "H 0.945 1.286 -2.895", "H -0.565 2.754 -1.778", "H -2.882 -2.905 -1.485", "H 1.589 -0.850 -2.210", "H -1.728 -0.573 1.231", "H 0.410 -2.689 1.009", "H 1.203 -1.295 2.244", "H -0.793 4.426 1.562", "H -0.176 3.657 0.356", "H 0.496 -2.177 -1.282", "H 1.571 -2.180 -3.027"], "intermediate 1": ["O -1.907 0.940 -1.572", "P -0.645 0.173 -2.083", "O 0.563 1.032 -2.255", "O -1.049 -0.406 -3.494", "O -0.432 -1.055 -1.156", "B 0.188 -1.274 0.165", "O 1.595 -1.810 -0.170", "O -0.518 -2.237 0.935", "O 0.270 2.323 1.685", "P -0.529 0.985 1.639", "O -1.866 1.079 0.968", "O -0.619 0.605 3.151", "O 0.406 -0.035 0.908", "O 0.928 3.197 -0.631", "O -1.455 -1.802 3.445", "O 2.875 -0.133 -1.520", "H 0.785 2.444 -1.257", "H -1.849 -0.961 -3.511", "H 2.192 -1.143 -0.731", "H -1.187 -2.096 2.538", "H 0.519 2.706 0.763", "H 3.330 -0.527 -2.281", "H -1.951 1.035 -0.548", "H 0.341 3.905 -0.941", "H -0.760 -3.025 0.428", "H -2.423 -1.871 3.465", "H -1.001 -0.330 3.334", "H 2.102 0.366 -1.893", "H 2.095 -2.085 0.619"], "saddle 2": ["O -1.457 0.238 1.975", "P 0.034 0.634 1.849", "O 0.963 -0.324 2.624", "O 0.232 2.015 2.502", "O 0.462 0.607 0.370", "B -0.165 0.868 -0.967", "O 0.953 0.853 -1.958", "O -0.846 2.128 -0.930", "O -2.153 -2.392 -1.955", "P -1.259 -1.695 -0.830", "O 0.047 -2.459 -0.817", "O -2.011 -1.667 0.482", "O -1.058 -0.231 -1.364", "O 1.360 -2.552 1.538", "O -0.534 3.908 1.046", "O 1.972 -1.334 -2.093", "H 1.120 -1.273 2.191", "H -0.080 2.849 1.938", "H 1.586 1.575 -1.820", "H -1.325 2.318 -1.749", "H -3.065 -2.059 -2.012", "H 2.786 -1.379 -1.562", "H -1.747 -0.584 1.369", "H 0.993 -3.282 2.060", "H 0.860 -2.559 0.677", "H 0.182 4.536 0.860", "H -0.657 3.379 0.212", "H 1.262 -1.878 -1.596", "H 1.545 -0.241 -2.040"], "intermediate 2": ["O -1.430 0.235 2.085", "P 0.057 0.666 1.907", "O 1.015 -0.263 2.684", "O 0.228 2.051 2.547", "O 0.439 0.620 0.422", "B -0.182 0.952 -0.921", "O 0.873 1.065 -1.899", "O -1.005 2.125 -0.756", "O -2.182 -2.360 -1.876", "P -1.262 -1.632 -0.813", "O 0.112 -2.386 -0.755", "O -1.961 -1.696 0.503", "O -1.023 -0.212 -1.367", "O 1.282 -2.606 1.778", "O -0.424 3.951 1.081", "O 1.982 -1.369 -2.107", "H 1.111 -1.242 2.332", "H -0.037 2.901 1.960", "H 1.436 1.836 -1.735", "H -1.405 2.404 -1.593", "H -1.816 -2.419 -2.777", "H 1.990 -1.653 -3.035", "H -1.711 -0.559 1.495", "H 0.856 -2.611 0.891", "H 0.793 -3.259 2.304", "H 0.342 4.495 0.838", "H -0.638 3.400 0.276", "H 0.884 -2.014 -1.354", "H 1.676 -0.420 -2.116"], "saddle 3": ["O -1.516 0.202 1.558", "P 0.004 0.600 1.671", "O 0.714 -0.417 2.620", "O 0.045 1.939 2.448", "O 0.649 0.653 0.311", "B -0.083 1.192 -1.465", "O 1.100 1.251 -2.168", "O -0.684 2.418 -1.200", "O -2.048 -1.987 -2.527", "P -1.002 -1.442 -1.484", "O 0.372 -2.019 -1.926", "O -1.445 -1.836 -0.114", "O -0.997 0.108 -1.668", "O 0.364 -2.819 1.748", "O 0.298 3.933 0.893", "O 2.332 -1.329 -0.478", "H 0.608 -1.398 2.337", "H 0.133 2.790 1.862", "H 1.466 0.384 -2.392", "H -1.602 2.323 -0.906", "H -1.862 -1.793 -3.463", "H 1.199 -1.784 -1.338", "H -1.645 -0.589 0.950", "H -0.080 -3.407 2.380", "H -0.305 -2.630 1.049", "H -0.016 3.516 0.054", "H -0.323 4.656 1.072", "H 2.443 -1.965 0.247", "H 1.881 -0.550 -0.070"], "the products' complex": ["O -0.716 -0.201 1.937", "P 0.491 0.771 1.733", "O 1.691 0.269 2.621", "O 0.095 2.100 2.443", "O 0.869 0.941 0.293", "B -1.095 1.019 -1.826", "O -1.639 2.224 -1.461", "O -0.101 0.945 -2.750", "O -2.405 -2.437 -1.843", "P -1.191 -1.630 -1.203", "O 0.048 -1.765 -2.054", "O -1.111 -2.041 0.234", "O -1.678 -0.099 -1.241", "O 2.723 -1.962 1.492", "O -1.879 3.175 1.194", "O 2.137 -0.890 -0.868", "H 2.121 -0.565 2.274", "H -0.702 2.564 1.990", "H -1.239 2.976 -1.926", "H 0.192 0.021 -2.876", "H -2.490 -2.350 -2.808", "H 1.371 -1.359 -1.367", "H -0.856 -0.948 1.242", "H 2.228 -2.759 1.746", "H 3.655 -2.164 1.681", "H -1.857 2.800 0.285", "H -2.730 2.896 1.566", "H 2.408 -1.452 -0.083", "H 1.662 -0.076 -0.424"]}, "run_times": ["search by a learned potential (OrbMol-v2) plus a model of solvation (29 atoms): 729 s on 32 vCPUs (AMD EPYC).", "convergence of saddles, with the descents to their ends, by B3LYP-D4 in C-PCM water, in PySCF, 5 runs (29 atoms): 710 to 1,458 s each on 16 vCPUs (AMD EPYC, Intel Xeon).", "relaxation of the lowest candidates by B3LYP-D4 in C-PCM water, in PySCF, 7 runs (29 atoms): 72 to 1,403 s each on 16 vCPUs (AMD EPYC, Intel Xeon).", "vibrations by B3LYP-D4 in C-PCM water, in PySCF, 8 runs (29 atoms): 629 to 1,442 s each on 32 vCPUs (AMD EPYC, Intel Xeon).", "def2-TZVPD single points in PySCF, in four functionals in SMD water, and in ωB97M-V also in C-PCM and a vacuum, 12 runs (29 atoms): 683 to 1,231 s each on 8 vCPUs (AMD EPYC, Intel Xeon).", "search by a learned potential (OrbMol-v2) plus a model of solvation, 2 runs (12 to 17 atoms): 113 to 428 s each on 16 vCPUs (AMD EPYC, Intel Xeon).", "relaxation of the lowest candidates by B3LYP-D4 in C-PCM water, in PySCF, 3 runs (8 to 17 atoms): 66 to 276 s each on 4 vCPUs (AMD EPYC).", "vibrations by B3LYP-D4 in C-PCM water, in PySCF, 2 runs (8 to 12 atoms): 79 to 234 s each on 4 vCPUs (AMD EPYC).", "vibrations by B3LYP-D4 in C-PCM water, in PySCF (17 atoms): 212 s on 16 vCPUs (AMD EPYC).", "search by a learned potential (OrbMol-v2) plus a model of solvation (8 atoms): 161 s on 4 vCPUs (AMD EPYC).", "def2-TZVPD single points in PySCF, in four functionals in SMD water, and in ωB97M-V also in C-PCM and a vacuum, 3 runs (8 to 17 atoms): 128 to 200 s each on 4 vCPUs (AMD EPYC)."]}